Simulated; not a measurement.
{"property": "how strain changes a point defect's energies", "host": "hexagonal La2O3", "formula": "La2O3", "defect": "N on a site of O paired with Zr on a site of La", "symbol": "N_O–Zr_La", "method": "Plane-wave PAW DFT, in a supercell of 120 sites with one k-point away from Γ, Gaussian smearing of 0.01 eV and no symmetry, at 0 K and without vibrations, dispersion or spin–orbit coupling. Each charge starts from its own lowest site, structure and spin, which a search of many sites, rebonded shapes and random moves had found in r²SCAN and HSE06, without strain and with an older build. HSE06 relaxed the atoms to 0.005 eV/Å without strain, and to 0.01 at each strain of the series. DD-r²SCAN and r²SCAN each moved the atoms again, without strain. Each method has its own lattice and elastic constants, and its cutoff's middle is 510 eV in HSE06, 570 eV in DD-r²SCAN and 570 eV in r²SCAN. DD-r²SCAN is a dielectric-dependent global hybrid on r²SCAN, whose 22.5% of exact exchange is the inverse of r²SCAN's optical permittivity. Each relaxed cell was searched for lower electronic states, with an open shell's net spin held. A strained one starts from the unstrained structure and magnetic order, so another form may come lower under strain. Dipoles come from the stress less the perfect supercell's, averaged over the defect's own symmetry. Charged formation energies have Kumagai and Oba's correction, with r²SCAN's static permittivity and its slope in the strain. Their dipoles take the band edge's own slope, in place of the program's estimated offset.", "known_error": "Against measurements, and as a share of their mean size, HSE06 missed the volumes of 12 dopants in Si, Ge, GaAs and diamond by 20% on average, the pressure shifts of 16 levels in Si, Ge, GaAs and InP by 19%, and the traceless dipoles of 6 defects in Si and diamond by 26%, with every clear sign right. Most of those levels' shifts are largely the band's own. No other host was checked, and so no oxide or nitride.", "definitions": "Strain and stress are positive in tension. The conventional cell's a lies along x and its b in the plane of x and y, and tensors are listed as xx, yy, zz, yz, xz and xy. The elastic dipole is minus the formation energy's slope in the strain, with the atoms' chemical potentials fixed. The relaxation volume is that energy's slope in the pressure, where 1 Å³ is 6.24 meV/GPa. It's the crystal's change of volume at a fixed number of sites. An atom's listed neighbours are only its nearest, and may leave out bonds that are over about a tenth longer. A charged defect's values depend on where its electrons go, and have the Fermi level tied to the valence band's top unless they name the conduction band. Where a strain splits either edge, dipoles and slopes take its mean, while the series takes the highest valence state and the lowest conduction one. In this host two valleys of the valence band's top are nearly level, so its slope is a blend of theirs. Under biaxial strain the crystal is a film on the named plane with a free face, and under uniaxial stress a bar along the named direction with free sides, both by linear elasticity. Slopes are for the printed orientation under each equivalent plane or direction. The series takes at each sign the one that lowers the energy most, as if the defect could turn. Each charge is oriented and turned by itself, so the difference of two charges' printed slopes needn't be a level's. The values hold only for the printed form and its copies under the host's symmetry. Any form on an unlike site or along an unlike bond wasn't strained, though it can lie close in energy and have slopes of the other sign.", "notes": ["By the search it can also take the charge +5 and +6, at which it wasn't strained.", "All the methods share a supercell and k-point that needn't have the host's symmetry. Where an unpaired electron has nearly equal orbitals to choose from, that can pick one or turn the dipole.", "In HSE06 the correction for the charge's images gives +4 Å³ of the relaxation volume of the charge +3, which is less sure for that.", "At a biaxial strain of +2% in HSE06, the charge -2 may have changed its form, as an atom moved 0.43 Å."], "host_crystal": {"space_group": "P-3m1", "a_b_c_Å": {"HSE06": [3.919, 3.919, 6.139], "DD-r²SCAN": [3.923, 3.923, 6.111], "r²SCAN": [3.935, 3.935, 6.127]}, "volume_per_atom_Å3": {"HSE06": 16.33, "DD-r²SCAN": 16.29, "r²SCAN": 16.43}, "bulk_modulus_GPa": {"HSE06": 117, "DD-r²SCAN": 121, "r²SCAN": 116}, "elastic_constants_in_HSE06_GPa": {"C11": 215, "C12": 127, "C13": 83, "C14": 35, "C24": -35, "C33": 138, "C44": 63, "C56": 35, "C66": 44}, "band_gap_eV": {"HSE06": 5.28, "DD-r²SCAN": 6.05, "r²SCAN": 4.23}, "gap_under_pressure_meV_per_GPa": {"HSE06": 5.2, "DD-r²SCAN": 3.0, "r²SCAN": 1.8}, "dipole_to_add_per_unit_charge_for_the_conduction_band_in_HSE06_eV": [3.6, 3.6, -1.3, 0.0, 0.0, 0.0]}, "states": [{"charge": 3, "net_spin_μB": 1, "structure_in_HSE06": {"point_group_within_0.04_Å": "1", "in_words": "One Zr has 5 O at 2.08 to 2.16 Å and 1 N at 2.24 Å, and lies 0.38 Å from a site of La, which in the perfect crystal has 7 neighbours at a mean 2.53 Å. One N lies between the sites, with 1 O at 1.34 Å, 1 Zr at 2.24 Å and 2 La at 2.57 to 2.69 Å. A site of O, which in the perfect crystal has 4 neighbours at a mean 2.38 Å, is empty, with 3 La at 2.44 to 2.67 Å and 1 Zr at 2.67 Å from its middle. The host's other largest moves are O by 0.66 Å, O by 0.42 Å, O by 0.41 Å and O by 0.31 Å. The largest moments, in μB, are 0.57 on N and 0.23 on O.", "nearest_atoms_Å": ["Zr 0.50 1.39 -0.09", "N -0.81 -0.19 0.81", "O -1.95 -0.16 1.52", "O 2.23 2.30 -0.78", "O 0.42 3.01 1.24", "O 0.40 0.88 -2.13", "O 1.89 0.15 0.98", "O -1.47 2.12 -0.60", "La 2.33 -2.35 0.04", "La -1.79 -2.44 0.04", "La 0.31 -1.18 -3.38", "La 0.32 -1.25 3.01"]}, "Bader_charges_and_volumes_in_HSE06": "Zr +2.62 e and 10.8 Å³; N -0.61 e and 13.3 Å³; the perfect host's La +2.13 e and 18.6 Å³; the perfect host's O -1.42 e and 14.8 Å³", "elastic_dipole_eV": {"HSE06": [3.7, 2.5, 3.7, -1.3, -0.3, 0.2], "DD-r²SCAN": [2.4, 0.7, 3.5, -1.5, -0.4, 0.6], "r²SCAN": [1.2, -0.7, 5.2, -1.4, -0.4, 0.6]}, "relaxation_volume_Å3": {"HSE06": 4.8, "DD-r²SCAN": 3.7, "r²SCAN": 4.7}, "relaxation_volume_with_the_Fermi_level_at_the_conduction_band_Å3": {"HSE06": 7.3, "DD-r²SCAN": 5.2, "r²SCAN": 5.5}, "slopes_of_the_formation_energy": {"meV_per_%_of_biaxial_strain": {"(0 0 1)": {"HSE06": -17, "DD-r²SCAN": 13, "r²SCAN": 61}}, "meV_per_%_of_strain_under_uniaxial_stress": {"[1 0 0]": {"HSE06": -25, "DD-r²SCAN": -23, "r²SCAN": -15}, "[1 1 0]": {"HSE06": 3, "DD-r²SCAN": 4, "r²SCAN": 15}, "[0 1 0]": {"HSE06": 14, "DD-r²SCAN": 27, "r²SCAN": 36}}}}, {"charge": 0, "net_spin_μB": 0, "structure_in_HSE06": {"point_group_within_0.1_Å": "3m", "in_words": "One Zr has 1 N at 1.96 Å and 3 O at 2.03 Å, and lies 0.52 Å from a site of La, which in the perfect crystal has 7 neighbours at a mean 2.53 Å. One N has 1 Zr at 1.96 Å and 3 La at 2.38 Å, and lies on a site of O, which in the perfect crystal has 4 neighbours at a mean 2.38 Å.", "nearest_atoms_Å": ["Zr 0.00 0.00 -0.98", "N 0.00 0.00 0.97", "O 1.76 -1.01 -0.94", "O 0.00 2.03 -0.95", "O -1.76 -1.01 -0.94", "La 1.98 -1.14 1.65", "La 0.00 2.28 1.66", "La -1.98 -1.14 1.65"]}, "Bader_charges_and_volumes_in_HSE06": "Zr +2.43 e and 13.1 Å³; N -1.69 e and 15.5 Å³", "elastic_dipole_eV": {"HSE06": [-4.0, -4.0, -0.5, 0.0, 0.0, 0.0], "DD-r²SCAN": [-5.1, -5.1, -1.5, 0.0, 0.0, 0.0], "r²SCAN": [-4.8, -4.8, -1.5, 0.0, 0.0, 0.0]}, "relaxation_volume_Å3": {"HSE06": -2.5, "DD-r²SCAN": -3.7, "r²SCAN": -3.8}, "slopes_of_the_formation_energy": {"meV_per_%_of_biaxial_strain": {"(0 0 1)": {"HSE06": 74, "DD-r²SCAN": 83, "r²SCAN": 77}}, "meV_per_%_of_strain_under_uniaxial_stress": {"[1 0 0], [1 1 0], [0 1 0]": {"HSE06": 13, "DD-r²SCAN": 16, "r²SCAN": 15}}}}, {"charge": -2, "net_spin_μB": 0, "structure_in_HSE06": {"point_group_within_0.1_Å": "1", "in_words": "One N has 1 Zr at 2.08 Å and 4 La at 2.67 to 2.73 Å, and lies 0.49 Å from a site of O, which in the perfect crystal has 6 neighbours at a mean 2.73 Å. One Zr has 1 N at 2.08 Å, 2 O at 2.08 Å and 2 O at 2.31 to 2.46 Å, and lies 0.56 Å from a site of La, which in the perfect crystal has 7 neighbours at a mean 2.53 Å. The host's other largest moves are O by 0.32 Å, O by 0.31 Å and O by 0.30 Å.", "nearest_atoms_Å": ["N 0.61 -0.35 0.76", "Zr -0.61 0.35 -0.77", "O 0.78 1.85 -1.16", "O -1.20 -1.60 -1.18", "O -1.06 0.62 -3.02", "O -2.73 1.57 -1.03", "La 2.76 0.58 -0.53", "La 0.89 -2.67 -0.55", "La -1.08 -1.61 2.49", "La 0.86 1.75 2.48", "O -3.20 -0.71 1.17", "O -1.00 3.15 1.17"]}, "Bader_charges_and_volumes_in_HSE06": "N -1.86 e and 17.5 Å³; Zr +1.88 e and 16.5 Å³", "elastic_dipole_eV": {"HSE06": [2.3, 4.7, 0.8, 1.5, -2.6, 2.1], "DD-r²SCAN": [1.6, 4.3, 0.1, 1.6, -2.8, 2.3], "r²SCAN": [1.9, 4.5, -1.4, 1.4, -2.5, 2.3]}, "relaxation_volume_Å3": {"HSE06": 2.5, "DD-r²SCAN": 1.5, "r²SCAN": 0.4}, "relaxation_volume_with_the_Fermi_level_at_the_conduction_band_Å3": {"HSE06": 0.8, "DD-r²SCAN": 0.5, "r²SCAN": -0.2}, "slopes_of_the_formation_energy": {"meV_per_%_of_biaxial_strain": {"(0 0 1)": {"HSE06": -60, "DD-r²SCAN": -58, "r²SCAN": -83}}, "meV_per_%_of_strain_under_uniaxial_stress": {"[1 0 0], [0 1 0]": {"HSE06": 24, "DD-r²SCAN": 24, "r²SCAN": 17}, "[1 1 0]": {"HSE06": -79, "DD-r²SCAN": -81, "r²SCAN": -81}}}}], "levels": [{"transition": "(+3/0)", "notes": ["These charges' lowest forms are different centres, on unlike sites, along unlike axes or with their parts exchanged. So this level and its shifts hold only if the defect can move from one to the other."], "above_the_valence_band_eV": {"HSE06": 2.05, "DD-r²SCAN": 2.47, "r²SCAN": 1.28}, "growth_of_its_distance_from_the_valence_band_meV_per_GPa": {"HSE06": -15, "DD-r²SCAN": -15, "r²SCAN": -18}, "growth_of_its_distance_from_the_conduction_band_meV_per_GPa": {"HSE06": 20, "DD-r²SCAN": 18, "r²SCAN": 19}}, {"transition": "(0/-2)", "notes": ["These charges' lowest forms are different centres, on unlike sites, along unlike axes or with their parts exchanged. So this level and its shifts hold only if the defect can move from one to the other."], "above_the_valence_band_eV": {"HSE06": 4.93, "DD-r²SCAN": 5.46, "r²SCAN": 4.16}, "growth_of_its_distance_from_the_valence_band_meV_per_GPa": {"HSE06": 16, "DD-r²SCAN": 16, "r²SCAN": 13}, "growth_of_its_distance_from_the_conduction_band_meV_per_GPa": {"HSE06": -10, "DD-r²SCAN": -13, "r²SCAN": -11}}], "agreement_of_the_methods": "Each of the defect's volumes and slopes has 3 methods. Of the 18 that aren't close to zero, they differ on the sign of 2 (the biaxial slope for the charge +3 on (0 0 1) and the volume of the charge -2 at the conduction band), and their range is a median 30% of the largest size. They agree on the order of the charges' volumes.", "series_in_HSE06": {"hydrostatic_pressure": {"volume_change_%": [-1.5, 0.0, 1.5], "pressure_GPa": [1.81, 0.0, -1.7], "band_gap_eV": [5.284, 5.28, 5.272], "charge_+3": {"change_in_formation_energy_meV": [50, 0, -60], "the_same_at_the_conduction_band_meV": [63, 0, -83], "mean_distance_from_Zr_to_its_5_nearest_O_Å": [2.113, 2.117, 2.12], "mean_distance_from_N_to_its_1_nearest_O_Å": [1.342, 1.345, 1.348]}, "charge_0": {"change_in_formation_energy_meV": [-38, 0, 18], "mean_distance_from_Zr_to_its_1_nearest_N_Å": [1.957, 1.955, 1.953], "mean_distance_from_N_to_its_1_nearest_Zr_Å": [1.957, 1.955, 1.953]}, "charge_-2": {"change_in_formation_energy_meV": [15, 0, -32], "mean_distance_from_N_to_its_1_nearest_Zr_Å": [2.081, 2.076, 2.07], "mean_distance_from_Zr_to_its_1_nearest_N_Å": [2.081, 2.076, 2.07]}, "(+3/0)_between_different_centres_above_the_valence_band_eV": [2.018, 2.048, 2.073], "(0/-2)_between_different_centres_above_the_valence_band_eV": [4.953, 4.927, 4.902]}, "biaxial_strain_on_(0 0 1)": {"strain_%": [-2.0, -1.0, 0.0, 1.0, 2.0], "stress_GPa": [-5.24, -2.52, 0.0, 2.3, 4.39], "volume_change_per_unit_strain": 0.79, "band_gap_eV": [5.377, 5.353, 5.28, 5.163, 5.05], "rise_of_the_valence_top_beyond_its_mean_slope_meV": [62, 15, 0, 29, 56], "charge_+3": {"change_in_formation_energy_meV": [161, 49, 0, 54, 69], "the_same_at_the_conduction_band_meV": [453, 269, 0, -295, -620], "mean_distance_from_Zr_to_its_5_nearest_O_Å": [2.114, 2.115, 2.117, 2.118, 2.12], "mean_distance_from_N_to_its_1_nearest_O_Å": [1.334, 1.34, 1.345, 1.348, 1.349]}, "charge_0": {"change_in_formation_energy_meV": [-172, -80, 0, 67, 116], "mean_distance_from_Zr_to_its_1_nearest_N_Å": [1.963, 1.959, 1.955, 1.952, 1.95], "mean_distance_from_N_to_its_1_nearest_Zr_Å": [1.963, 1.959, 1.955, 1.952, 1.95]}, "charge_-2": {"change_in_formation_energy_meV": [-40, 22, 0, -133, -326], "mean_distance_from_N_to_its_1_nearest_Zr_Å": [2.108, 2.092, 2.076, 2.054, 2.048], "mean_distance_from_Zr_to_its_1_nearest_N_Å": [2.108, 2.092, 2.076, 2.054, 2.048]}, "(+3/0)_between_different_centres_above_the_valence_band_eV": [1.937, 2.005, 2.048, 2.052, 2.063], "(0/-2)_between_different_centres_above_the_valence_band_eV": [4.993, 4.978, 4.927, 4.827, 4.706]}, "uniaxial_stress_along_[1 0 0]_unless_another_is_named": {"strain_%": [-1.0, 0.0, 1.0], "stress_GPa": [-0.83, 0.0, 0.81], "volume_change_per_unit_strain": 0.13, "band_gap_eV": [5.257, 5.28, 5.249], "rise_of_the_valence_top_beyond_its_mean_slope_meV": [35, 0, 14], "charge_+3": {"direction": ["[0 1 0]", null, "[1 0 0]"], "change_in_formation_energy_meV": [92, 0, 13], "the_same_at_the_conduction_band_meV": [24, 0, -79], "mean_distance_from_Zr_to_its_5_nearest_O_Å": [2.116, 2.117, 2.117], "mean_distance_from_N_to_its_1_nearest_O_Å": [1.346, 1.345, 1.343]}, "charge_0": {"change_in_formation_energy_meV": [-17, 0, 6], "mean_distance_from_Zr_to_its_1_nearest_N_Å": [1.956, 1.955, 1.955], "mean_distance_from_N_to_its_1_nearest_Zr_Å": [1.956, 1.955, 1.955]}, "charge_-2": {"direction": ["[1 0 0]", null, "[1 1 0]"], "change_in_formation_energy_meV": [-93, 0, -109], "mean_distance_from_N_to_its_1_nearest_Zr_Å": [2.08, 2.076, 2.074], "mean_distance_from_Zr_to_its_1_nearest_N_Å": [2.08, 2.076, 2.074]}, "(+3/0)_between_different_centres_above_the_valence_band_eV": [2.011, 2.048, 2.045], "(0/-2)_between_different_centres_above_the_valence_band_eV": [4.889, 4.927, 4.869]}}, "run_times": ["HSE06 relaxation and search for lower states of the perfect supercell, in the DFT code (120 atoms): 48 s on one H200.", "HSE06 relaxation and search for lower states, in the DFT code, 3 runs (120 atoms): 32 to 50 s each on one H100.", "HSE06 relaxations and searches for lower states under strain of the perfect supercell, in the DFT code, 5 runs (120 atoms): 47 to 87 s each on one H200.", "HSE06 relaxations and searches for lower states under strain, in the DFT code, 3 runs (120 atoms): 200 to 283 s each on one H100.", "DD-r²SCAN relaxation and search for lower states of the perfect supercell, in the DFT code (120 atoms): 39 s on one H200.", "DD-r²SCAN relaxation and search for lower states, in the DFT code, 3 runs (120 atoms): 52 to 77 s each on one H100.", "r²SCAN relaxation and search for lower states of the perfect supercell, in the DFT code (120 atoms): 177 s on 8 vCPUs (AMD EPYC).", "r²SCAN relaxation and search for lower states, in the DFT code, 3 runs (120 atoms): 339 to 895 s each on 8 vCPUs (AMD EPYC 9755)."]}